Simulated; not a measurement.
{"material": "I4₁/amd BaCu₂O₂(100) on Fm-3m Li₂O(111)", "family": "junctions of semiconductors and insulators", "design": {"substrate": "Li2O", "film": "BaCu2O2", "fit": 1}, "method": "One abrupt interface between two stoichiometric slabs in vacuum, at 0 K, with the film strained to the substrate. Indices are on the axes of each space group's standard setting. Each crystal was relaxed beforehand in r²SCAN+rVV10 in VASP. The learned potential PET-MAD ranked its faces and endings, and with D3 chose the arrangement, and but for magnetic metals and some other magnets set the film's thinning and inner displacements and each slab's far face, which DFT holds as they are. r²SCAN+rVV10 in our DFT code (PAW, 480 eV, dipole correction) relaxed up to 6 Å on each side of the interface, and the same atoms of each slab alone, for up to three pairs of endings. The values are those of the pair with the highest work of separation less the cost of its two cuts, which is the potential's less what the bare slabs gain in DFT. Band edges are those of the unstrained bulk crystals in HSE06, plus any spin–orbit shift from r²SCAN in VASP, lined up by the atoms' potentials in each slab's middle, and followed to the interface along any field there.", "check_against_measurements": {"summary": "The valence offsets were compared with published measurements on 103 pairs, whatever face was measured, and the conduction offsets on 40, many of them derived from measured gaps. They were 0.91 and 0.93 eV off (root mean square). Half of the valence offsets were within 0.38 eV, but 19 missed by over 1 eV, and the worst by 3.9 eV. Sorted afterwards, those with a face that is said to be made neutral by a partly filled plane, or with a warning of a field, did no better than predicting no change, and those with a gap of over 6 eV were about 1.2 eV off. The work and the dipole are unchecked. About a fifth of the library was added after this comparison: most of its magnets, ordered alloys and semimetals, every crystal of over 24 atoms, and those with Pr, Nd or a noble gas.", "properties": {"valence offset": {"bar": "missed, with a mean error in a change of 0.92 eV, against a bar of 0.35 and 1.76 for predicting no change", "least_change_taken_as_resolved": "0.95 eV"}, "conduction offset": {"bar": "missed, with a mean error in a change of 0.70 eV, against a bar of 0.35 and 1.42 for predicting no change", "least_change_taken_as_resolved": "0.95 eV"}}}, "known_limit": "Our DFT code often warns that a k-mesh, which is shifted off Γ, lacks the crystal's symmetry. For 107 bulk crystals with that warning, the HSE06 gaps were within 0.1 eV of VASP's. Its effect on the slabs is untested.", "warnings": ["Nothing tests how far the two crystals would react in time, or whether this interface could be grown. Other faces, endings or oxygen contents can give very different values."], "caution": "Some of these results are doubtful; see the notes after them.", "substrate": {"formula": "Li2O", "space_group": "Fm-3m", "lattice_lengths_A": [4.565, 4.565, 4.565], "face": "(111)", "cells_in_the_ending": 1, "outer_planes_before_relaxing": "Li, O at 0.7 Å, Li at 1.3 Å, Li at 2.6 Å", "on_the_relaxed_bare_face": "each element's outermost atom lies at a depth of 0.0 Å for Li and 0.6 Å for O", "hse06_gap_eV": 6.67, "r2scan_rvv10_gap_without_spin_orbit_coupling_eV": 5.72, "spin_orbit_coupling_included": false, "bare_ionisation_energy_eV": 4.97, "bare_electron_affinity_eV": -1.69}, "film": {"formula": "BaCu2O2", "space_group": "I4_1/amd", "lattice_lengths_A": [5.693, 5.693, 10.027], "face": "(100)", "cells_in_the_ending": 1, "outer_planes_before_relaxing": "Cu, Ba₂Cu₂O₄ at 1.4 Å, Cu₂ at 2.8 Å (the cut goes through a plane of Cu₂, and leaves it partly filled, with Cu)", "on_the_relaxed_bare_face": "each element's outermost atom lies at a depth of 0.0 Å for Cu, 0.1 Å for Ba and 0.2 Å for O", "note": "The lattice lengths are the unstrained crystal's, and the bare levels the strained film's.", "hse06_gap_eV": 2.58, "r2scan_rvv10_gap_without_spin_orbit_coupling_eV": 1.58, "spin_orbit_coupling_included": true, "bare_ionisation_energy_eV": 4.13, "bare_electron_affinity_eV": 1.55}, "fit": "1 cell of BaCu₂O₂(100) on 6 of Li₂O(111), with [010] along [1-21], in 54.1 Å² and 196 atoms; the film is strained by −1.8% and −3.4% in the plane and +3.2% along its normal", "values": {"valence_offset_eV": 1.02, "conduction_offset_eV": -3.06, "work_of_separation_J_per_m2": 0.78, "shortest_distance_across_A": 1.91, "interface_dipole_eV": 0.18, "alignment": "straddling (type I), with the lower conduction edge in BaCu₂O₂ and the higher valence edge in BaCu₂O₂"}, "standard_errors": {}, "definitions": {"valence_offset_eV": "The film's valence edge less the substrate's.", "conduction_offset_eV": "The film's conduction edge less the substrate's.", "work_of_separation_J_per_m2": "The energy to part the interface into two relaxed slabs, with the film still strained.", "shortest_distance_across_A": "The shortest distance between an atom of the substrate and one of the film.", "interface_dipole_eV": "How far joining raises the film's levels against the substrate's, from where a common vacuum level puts them."}, "search": ["the learned potential PET-MAD, with D3's dispersion, relaxed 32 placings, and has a work of separation of 1.00 J/m² for this one", "Li₂O ends, before relaxing and in one cell of its face, in Li, O at 0.7 Å, Li at 1.3 Å, Li at 2.6 Å", "BaCu₂O₂ ends, before relaxing and in one cell of its face, in Cu, Ba₂Cu₂O₄ at 1.4 Å, Cu₂ at 2.8 Å (the cut goes through a plane of Cu₂, and leaves it partly filled, with Cu)"], "other_endings": [], "bonding": "shortest distance across 1.91 Å (Cu–O, the film's atom first); contacts within 1.17 times their covalent radii and 0.7 Å of both atoms' shortest: Cu–O 1.8 per nm² at 1.91 Å, O–Li 5.5 per nm² at 2.00–2.03 Å, Cu–Li 7.4 per nm² at 2.25–2.87 Å, Ba–Li 1.8 per nm² at 2.75 Å, Ba–O 3.7 per nm² at 2.99–3.07 Å", "structure": {"cell_A": [[0.0, 5.591, 0.0], [-9.683, 0.0, 0.0], [0.0, 0.0, 50.4]], "symbols": "Li O Li Li O Li Li O Li Li O Li Li O Li Li O Li Li O Li Li O Li Li O Li Li O Li Li O Li Li O Li Li O Li Li O Li Li O Li Li O Li Li O Li Li O Li Li O Li Li O Li Li O Li Li O Li Li O Li Li O Li Li O Li Li O Li Li O Li Li O Li Li O Li Li O Li Li O Li Li O Li Li O Li Li O Li Li O Li Li O Li Li O Li Li O Li Li O Li Li O Li Li O Li Li O Li Cu Ba Ba Cu Cu O O O O Cu Cu Ba Ba Cu Cu O O O O Cu Cu Ba Ba Cu Cu O O O O Cu Cu Ba Ba Cu Cu O O O O Cu Cu Ba Ba Cu Cu O O O O Cu Cu Ba Ba Cu Cu O O O O Cu Cu Ba Ba Cu Cu O O O O Cu", "substrate_atoms": 126, "positions_from_the_learned_potential_A": [[-6.45, 1.86, 6.56], [-8.07, 2.79, 7.19], [-4.84, 0.93, 7.85], [-8.07, 2.79, 9.16], [-4.84, 0.93, 9.82], [-6.45, 1.86, 10.46], [-4.84, 0.93, 11.77], [-6.46, 1.86, 12.43], [-8.07, 2.8, 13.09], [-6.46, 1.86, 14.4], [-8.07, 2.8, 15.06], [-4.84, 0.93, 15.72], [-8.07, 2.8, 17.04], [-4.84, 0.93, 17.7], [-6.46, 1.86, 18.36], [-4.87, 0.94, 19.66], [-6.47, 1.87, 20.37], [-8.08, 2.78, 21.04], [-6.43, 1.85, 22.52], [-6.42, 0.03, 23.11], [-4.32, 1.03, 23.73], [-8.07, 4.66, 6.56], [-9.68, 5.59, 7.19], [-6.45, 3.73, 7.85], [-9.68, 5.59, 9.16], [-6.45, 3.73, 9.82], [-8.07, 4.66, 10.46], [-6.46, 3.73, 11.77], [-8.07, 4.66, 12.43], [0.0, 5.59, 13.09], [-8.07, 4.66, 14.4], [0.0, 5.59, 15.06], [-6.46, 3.73, 15.72], [0.0, 5.59, 17.04], [-6.46, 3.73, 17.7], [-8.07, 4.66, 18.36], [-6.47, 3.73, 19.68], [-8.06, 4.65, 20.36], [-9.62, 5.59, 20.96], [-8.06, 4.64, 22.44], [-8.19, 2.76, 23.05], [-6.02, 3.91, 23.79], [-3.23, 1.86, 6.56], [-4.84, 2.79, 7.19], [-1.61, 0.93, 7.85], [-4.84, 2.79, 9.16], [-1.61, 0.93, 9.82], [-3.23, 1.86, 10.46], [-1.61, 0.93, 11.77], [-3.23, 1.86, 12.43], [-4.84, 2.8, 13.09], [-3.23, 1.86, 14.4], [-4.84, 2.8, 15.06], [-1.61, 0.93, 15.72], [-4.84, 2.8, 17.04], [-1.61, 0.93, 17.7], [-3.23, 1.86, 18.36], [-1.58, 0.93, 19.64], [-3.23, 1.86, 20.27], [-4.88, 2.79, 21.01], [-3.1, 1.72, 22.12], [-3.19, 5.53, 22.75], [-1.77, 0.88, 23.82], [-4.84, 4.66, 6.56], [-6.45, 5.59, 7.19], [-3.22, 3.73, 7.85], [-6.46, 5.59, 9.16], [-3.22, 3.73, 9.82], [-4.84, 4.66, 10.46], [-3.23, 3.73, 11.77], [-4.84, 4.66, 12.43], [-6.46, 5.59, 13.09], [-4.84, 4.66, 14.4], [-6.46, 5.59, 15.06], [-3.23, 3.73, 15.72], [-6.46, 5.59, 17.04], [-3.23, 3.73, 17.7], [-4.84, 4.66, 18.36], [-3.24, 3.69, 19.63], [-4.86, 4.66, 20.32], [-6.53, 0.04, 21.0], [-4.89, 4.89, 22.21], [-4.76, 2.79, 22.97], [-3.21, 3.71, 22.82], [-9.68, 1.86, 6.56], [-1.61, 2.79, 7.19], [-8.06, 0.93, 7.85], [-1.61, 2.79, 9.16], [-8.06, 0.93, 9.82], [-9.68, 1.86, 10.46], [-8.07, 0.93, 11.77], [-0.0, 1.86, 12.43], [-1.61, 2.8, 13.09], [-0.0, 1.86, 14.4], [-1.61, 2.8, 15.06], [-8.07, 0.93, 15.72], [-1.61, 2.8, 17.04], [-8.07, 0.93, 17.7], [-0.0, 1.86, 18.36], [-8.07, 0.95, 19.66], [-9.67, 1.86, 20.32], [-1.58, 2.82, 20.92], [-0.1, 1.8, 22.34], [-0.05, 5.56, 22.92], [-8.31, 0.82, 23.84], [-1.61, 4.66, 6.56], [-3.23, 5.59, 7.19], [-9.68, 3.73, 7.85], [-3.23, 5.59, 9.16], [-9.68, 3.73, 9.82], [-1.61, 4.66, 10.46], [-0.0, 3.73, 11.77], [-1.61, 4.66, 12.43], [-3.23, 5.59, 13.09], [-1.61, 4.66, 14.4], [-3.23, 5.59, 15.06], [-0.0, 3.73, 15.72], [-3.23, 5.59, 17.04], [-0.0, 3.73, 17.7], [-1.61, 4.66, 18.36], [-9.66, 3.73, 19.65], [-1.6, 4.65, 20.27], [-3.22, 5.55, 20.83], [-1.55, 4.8, 22.17], [-1.68, 2.76, 22.85], [-0.27, 3.73, 23.6], [-8.09, 3.6, 43.84], [-6.26, 0.81, 43.54], [-3.68, 3.61, 43.56], [-0.23, 5.03, 43.31], [-0.23, 2.18, 43.31], [-6.26, 3.6, 43.49], [-3.78, 0.82, 43.38], [-8.76, 0.81, 43.16], [-1.31, 3.61, 43.13], [-2.71, 0.82, 41.94], [-6.95, 3.6, 41.71], [-1.3, 3.62, 40.43], [-8.59, 0.8, 40.44], [-4.95, 2.21, 40.56], [-4.95, 5.0, 40.57], [-1.52, 0.84, 40.53], [-8.34, 3.58, 40.47], [-3.81, 3.6, 40.37], [-6.1, 0.81, 40.72], [-7.32, 3.61, 38.99], [-2.48, 0.82, 38.99], [-6.11, 0.84, 37.52], [-3.69, 3.6, 37.52], [-0.06, 5.0, 37.52], [-0.05, 2.21, 37.52], [-6.26, 3.7, 37.52], [-3.54, 0.72, 37.52], [-8.6, 0.81, 37.52], [-1.2, 3.6, 37.52], [-2.48, 0.82, 36.06], [-7.32, 3.61, 36.05], [-1.27, 3.63, 34.58], [-8.53, 0.8, 34.58], [-4.9, 2.21, 34.58], [-4.89, 5.01, 34.58], [-1.42, 0.91, 34.58], [-8.38, 3.52, 34.58], [-3.76, 3.61, 34.58], [-6.04, 0.81, 34.58], [-7.32, 3.61, 33.12], [-2.48, 0.82, 33.11], [-6.11, 0.84, 31.64], [-3.69, 3.6, 31.64], [-0.06, 5.0, 31.65], [-0.05, 2.21, 31.65], [-6.26, 3.7, 31.65], [-3.54, 0.72, 31.65], [-8.6, 0.81, 31.65], [-1.2, 3.6, 31.65], [-2.6, 0.79, 30.08], [-7.31, 3.63, 30.17], [-1.32, 3.61, 28.77], [-8.62, 0.8, 28.76], [-4.93, 2.21, 28.7], [-4.93, 5.0, 28.71], [-1.57, 0.81, 28.58], [-8.36, 3.57, 28.7], [-3.8, 3.61, 28.6], [-6.08, 0.81, 28.83], [-7.21, 3.61, 27.29], [-2.56, 0.88, 27.04], [-6.03, 0.77, 25.97], [-3.47, 3.65, 25.52], [-9.6, 4.91, 25.91], [-0.05, 2.13, 25.95], [-6.19, 3.63, 25.76], [-3.49, 0.96, 25.47], [-8.53, 0.77, 25.85], [-1.1, 3.57, 26.17], [-7.86, 3.26, 24.85]], "relaxed_positions_A": [[-6.45, 1.86, 6.56], [-8.07, 2.79, 7.19], [-4.84, 0.93, 7.85], [-8.07, 2.79, 9.16], [-4.84, 0.93, 9.82], [-6.45, 1.86, 10.46], [-4.84, 0.93, 11.77], [-6.46, 1.86, 12.43], [-8.07, 2.8, 13.09], [-6.46, 1.86, 14.4], [-8.07, 2.8, 15.06], [-4.84, 0.93, 15.72], [-8.07, 2.8, 17.04], [-4.84, 0.93, 17.7], [-6.46, 1.86, 18.36], [-4.87, 0.94, 19.68], [-6.47, 1.87, 20.39], [-8.08, 2.78, 21.07], [-6.45, 1.85, 22.56], [-6.38, 0.04, 23.17], [-4.4, 0.99, 23.73], [-8.07, 4.66, 6.56], [-9.68, 5.59, 7.19], [-6.45, 3.73, 7.85], [-9.68, 5.59, 9.16], [-6.45, 3.73, 9.82], [-8.07, 4.66, 10.46], [-6.46, 3.73, 11.77], [-8.07, 4.66, 12.43], [0.0, 5.59, 13.09], [-8.07, 4.66, 14.4], [0.0, 5.59, 15.06], [-6.46, 3.73, 15.72], [0.0, 5.59, 17.04], [-6.46, 3.73, 17.7], [-8.07, 4.66, 18.36], [-6.47, 3.73, 19.7], [-8.05, 4.66, 20.38], [-9.61, 5.59, 20.99], [-8.06, 4.64, 22.49], [-8.18, 2.77, 23.1], [-6.05, 3.89, 23.84], [-3.23, 1.86, 6.56], [-4.84, 2.79, 7.19], [-1.61, 0.93, 7.85], [-4.84, 2.79, 9.16], [-1.61, 0.93, 9.82], [-3.23, 1.86, 10.46], [-1.61, 0.93, 11.77], [-3.23, 1.86, 12.43], [-4.84, 2.8, 13.09], [-3.23, 1.86, 14.4], [-4.84, 2.8, 15.06], [-1.61, 0.93, 15.72], [-4.84, 2.8, 17.04], [-1.61, 0.93, 17.7], [-3.23, 1.86, 18.36], [-1.58, 0.93, 19.66], [-3.23, 1.86, 20.28], [-4.88, 2.79, 21.03], [-3.12, 1.74, 22.16], [-3.2, 5.54, 22.76], [-1.85, 0.89, 23.92], [-4.84, 4.66, 6.56], [-6.45, 5.59, 7.19], [-3.22, 3.73, 7.85], [-6.46, 5.59, 9.16], [-3.22, 3.73, 9.82], [-4.84, 4.66, 10.46], [-3.23, 3.73, 11.77], [-4.84, 4.66, 12.43], [-6.46, 5.59, 13.09], [-4.84, 4.66, 14.4], [-6.46, 5.59, 15.06], [-3.23, 3.73, 15.72], [-6.46, 5.59, 17.04], [-3.23, 3.73, 17.7], [-4.84, 4.66, 18.36], [-3.24, 3.69, 19.65], [-4.87, 4.66, 20.32], [-6.52, 0.05, 21.03], [-4.88, 4.82, 22.24], [-4.76, 2.82, 23.0], [-3.18, 3.73, 22.97], [-9.68, 1.86, 6.56], [-1.61, 2.79, 7.19], [-8.06, 0.93, 7.85], [-1.61, 2.79, 9.16], [-8.06, 0.93, 9.82], [-9.68, 1.86, 10.46], [-8.07, 0.93, 11.77], [0.0, 1.86, 12.43], [-1.61, 2.8, 13.09], [0.0, 1.86, 14.4], [-1.61, 2.8, 15.06], [-8.07, 0.93, 15.72], [-1.61, 2.8, 17.04], [-8.07, 0.93, 17.7], [0.0, 1.86, 18.36], [-8.06, 0.96, 19.67], [-9.67, 1.86, 20.34], [-1.57, 2.82, 20.94], [-0.11, 1.79, 22.39], [-0.04, 5.55, 22.95], [-8.33, 0.82, 23.9], [-1.61, 4.66, 6.56], [-3.23, 5.59, 7.19], [-9.68, 3.73, 7.85], [-3.23, 5.59, 9.16], [-9.68, 3.73, 9.82], [-1.61, 4.66, 10.46], [0.0, 3.73, 11.77], [-1.61, 4.66, 12.43], [-3.23, 5.59, 13.09], [-1.61, 4.66, 14.4], [-3.23, 5.59, 15.06], [0.0, 3.73, 15.72], [-3.23, 5.59, 17.04], [0.0, 3.73, 17.7], [-1.61, 4.66, 18.36], [-9.65, 3.73, 19.67], [-1.59, 4.66, 20.28], [-3.23, 5.56, 20.86], [-1.55, 4.8, 22.19], [-1.68, 2.77, 22.87], [-0.28, 3.74, 23.65], [-8.08, 3.6, 43.91], [-6.25, 0.8, 43.61], [-3.68, 3.6, 43.63], [-0.22, 5.03, 43.39], [-0.22, 2.18, 43.38], [-6.25, 3.6, 43.56], [-3.78, 0.81, 43.45], [-8.75, 0.81, 43.23], [-1.3, 3.6, 43.2], [-2.7, 0.82, 42.01], [-6.94, 3.6, 41.78], [-1.29, 3.61, 40.5], [-8.58, 0.8, 40.51], [-4.94, 2.2, 40.64], [-4.94, 5.0, 40.64], [-1.51, 0.84, 40.6], [-8.33, 3.57, 40.54], [-3.8, 3.6, 40.45], [-6.09, 0.81, 40.8], [-7.31, 3.61, 39.07], [-2.47, 0.81, 39.06], [-6.1, 0.83, 37.59], [-3.68, 3.59, 37.59], [-0.05, 5.0, 37.59], [-0.04, 2.21, 37.59], [-6.25, 3.7, 37.59], [-3.53, 0.72, 37.59], [-8.59, 0.81, 37.59], [-1.19, 3.6, 37.59], [-2.47, 0.81, 36.13], [-7.31, 3.61, 36.12], [-1.26, 3.63, 34.65], [-8.52, 0.8, 34.65], [-4.89, 2.21, 34.66], [-4.89, 5.0, 34.65], [-1.41, 0.91, 34.65], [-8.38, 3.51, 34.66], [-3.75, 3.61, 34.66], [-6.03, 0.8, 34.65], [-7.31, 3.61, 33.19], [-2.47, 0.81, 33.18], [-6.1, 0.83, 31.71], [-3.68, 3.59, 31.71], [-0.05, 5.0, 31.72], [-0.04, 2.21, 31.72], [-6.25, 3.7, 31.72], [-3.53, 0.72, 31.72], [-8.59, 0.81, 31.72], [-1.19, 3.6, 31.72], [-2.59, 0.78, 30.15], [-7.31, 3.63, 30.25], [-1.3, 3.61, 28.84], [-8.62, 0.81, 28.83], [-4.94, 2.21, 28.79], [-4.94, 4.99, 28.79], [-1.56, 0.81, 28.65], [-8.36, 3.58, 28.77], [-3.8, 3.6, 28.67], [-6.08, 0.81, 28.89], [-7.21, 3.6, 27.35], [-2.54, 0.85, 27.09], [-6.05, 0.76, 26.06], [-3.54, 3.62, 25.7], [-9.62, 4.91, 25.97], [-0.08, 2.12, 26.01], [-6.2, 3.61, 25.81], [-3.49, 0.92, 25.53], [-8.56, 0.78, 25.92], [-1.12, 3.58, 26.2], [-7.91, 3.24, 24.94]], "largest_force_eV_per_A": 0.011}, "notes_on_the_results": {"warnings": ["BaCu₂O₂'s bare levels, and so the dipole, are those of its partly filled plane, and may be far from a real surface's. So may the line-up, where the crystals hardly bond.", "Alone, the slab of BaCu₂O₂ has rearranged, moving an atom of Cu by 1.4 Å. Its bare levels are that slab's, and the work is measured against it."]}, "run_times": ["structure search with the learned potential PET-MAD and D3 (196 atoms): 315 s on 16 vCPUs (Intel Xeon).", "r²SCAN+rVV10 potentials and edges of a bulk crystal in our DFT code, 2 runs (3 to 10 atoms): 4 to 6 s each on 16 vCPUs (AMD EPYC).", "HSE06 band edges of a bulk crystal in our DFT code, 2 runs (3 to 10 atoms): 4 to 7 s each on 16 vCPUs (AMD EPYC).", "r²SCAN+rVV10 relaxation of a slab in our DFT code, 3 runs (70 to 196 atoms): 35 to 648 s each on 16 vCPUs (AMD EPYC, Intel Xeon).", "r²SCAN+rVV10 single point of a slab in our DFT code, 3 runs (70 to 196 atoms): 14 to 148 s each on 16 vCPUs (AMD EPYC, Intel Xeon)."]}